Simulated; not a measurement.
{"subject": "Diffusion of Ti along the Σ3 (111)[1-10] symmetric tilt boundary of Al (fcc)", "series": ["Solutes and the host's own atoms diffusing along the Σ3 (111)[1-10] symmetric tilt boundary of Al (fcc), in which the moving element changes", "Diffusion of Ti along grain boundaries of Al (fcc), in which the boundary changes", "Diffusion of Ti along the Σ3 (111)[1-10] symmetric tilt boundary of metals, in which the host changes"], "method": "Plane-wave PAW r²SCAN, at a cutoff of 360 eV, with no spin–orbit coupling, zero-point energy, tunnelling or entropy. The periodic cell has 144 sites and one defect, 9.8 Å from its images. Its size is fixed, as are the atoms at its second boundary, 13.9 Å away. The perfect crystal's cell has 108 sites, and meshes that are about as dense. The perfect crystal's lowest form was also relaxed in r²SCAN in a cell of 256 sites. That changes its lowest energy by -0.12 eV in r²SCAN, and the segregation energies count from there. PBEsol and RPBE take r²SCAN's change. The perfect crystal's barriers are still the smaller cell's. A learned potential proposed the defect's forms and the hops between them, some of several atoms at once, within about 4.5 Å of the boundary. An optimiser of ours then relaxed on r²SCAN's forces the forms that might be lowest, and the forms and saddles of the lowest routes, aiming at 0.03 eV/Å, on 6 k-points and with a Gaussian smearing of 0.25 eV. Those runs had no spin. It passed by those of the host's hops that the potential, corrected by the case's DFT results, put about 0.3 eV or more under their route's top. Hops in which atoms pass from site to site in a ring round the cell were left out. Each relaxed hop was traced from end to end, in steps that move no atom by more than about 1 Å, so a short one may have no points but its ends and its top. No frequencies were calculated. Each energy is a single point on 24 k-points, with a search for lower electronic states, extrapolated from a smearing of 0.15 eV. There the program solves a few k-points and interpolates to the rest, and the search's trials take a coarser mesh. The other methods are such single points on r²SCAN's deciding structures, on 24 k-points, scaled to their own volume of Al: PBEsol (330 eV, lengths × 1.0048) and RPBE (330 eV, lengths × 1.0177). Lengths, charges and moments are r²SCAN's. A route is a chain of hops that carries Ti on without end, at least partly along the named direction, and its migration barrier is its highest point over that defect's lowest form. A guest and its vacancy or extra atom travel together, within about half the cell's width, so routes on which they part are left out. Each activation energy counts from the lowest state in its own cell, so where the boundary binds the mover it can have a higher one than the crystal and still carry more. An activation energy adds the cost of forming that defect from the lowest state of Ti in the same cell, with the host's atoms taken from or given to the perfect crystal.", "known_errors": "In random cases without a gap, a second search, twice as hard and on another potential, changed the easiest direction's value by 0.03 eV on average (2% of the mean value), and by over 0.1 eV in 4 of 32, and the other direction's by 0.02 eV on average (1% of the mean value), and by over 0.1 eV in 3 of 32. In tests, mostly of metals' grain boundaries, a new search in a cell of about twice the area changed the easiest direction's value by 0.15 eV on average (8% of the mean value), and by over 0.1 eV in 7 of 12, and the other direction's by 0.13 eV on average (6% of the mean value), and by over 0.1 eV in 3 of 11. One ordered boundary or interface at 0 K isn't a real one, which is more disordered and has many routes. Ti in Al still feels its images in these cells. ", "lab_check": "This sort missed its lab check, of activation energies in metals. Differences between guests in one metal were off by 0.41 eV, or 148% of their measured size. Differences between metals' self-diffusion were off by 0.50 eV, or 54% of their measured size. Most guests' measurements are of the triple product, which includes segregation, and were compared with the route's top over the guest in the perfect crystal. The median of three of our higher-energy boundaries stood for a polycrystal. Each was taken in its easiest direction, though a real polycrystal needs the harder ones too.", "clean_boundary": {"method": "r²SCAN", "crystal": "fcc", "sigma": 3, "disorientation_deg": 60.0, "energy_J_m2": 0.067, "excess_volume_A": 0.03, "work_of_separation_J_m2": 1.82, "roomiest_hole_radius_A": 2.0, "roomiest_hole_radius_in_the_bulk_A": 2.0, "repeat_in_coincidence_cells": 1, "found_by": "A search of 4,520 trials on interatomic potentials, ranked by the learned PET-MAD, varied the grains' slide, the boundary's number of atoms and its repeat, at the crystal's composition. r²SCAN relaxed the lowest candidates, and this is the lowest of those that ended soundly, or the simplest that ties with it."}, "in_the_perfect_crystal": [{"defect": "Ti on a site", "searched": {"PET-MAD": {"starts": 5, "forms": 1}, "r²SCAN": {"forms": 1}}, "forms": [{"form": "A", "Ti": {"neighbours_A": {"Al": [2.8, 2.8, 2.8, 2.8, 2.8, 2.8, 2.8, 2.8, 2.8, 2.8, 2.81, 2.81]}, "next_atom_beyond_those_A": 4.01, "Voronoi_volume_A3": 15.6, "from_the_nearest_Al_site_A": 0.0}, "over_the_lowest_form_eV": {"r²SCAN": 0.0}}], "lowest_form_over_the_lowest_state_of_Ti_here_eV": {"r²SCAN": 0.0, "PBEsol": 0.0, "RPBE": 0.0}}, {"defect": "Ti in place of Al, with one Al vacancy", "searched": {"PET-MAD": {"starts": 20, "forms": 5, "paths": 15}, "r²SCAN": {"forms": 4, "paths": 1}}, "forms": [{"form": "A", "Ti": {"neighbours_A": {"Al": [2.79, 2.79, 2.8, 2.8, 2.8, 2.8, 2.8, 2.8, 2.82, 2.82, 2.82, 2.82]}, "next_atom_beyond_those_A": 3.99, "Voronoi_volume_A3": 15.6, "from_the_nearest_Al_site_A": 0.03}, "emptiest_Al_site_before_it_was_emptied": {"neighbours_A": {"Al": [2.82, 2.82, 2.82, 2.82, 2.82, 2.82, 2.82, 2.82, 2.82, 2.82, 2.82, 2.82]}, "next_atom_beyond_those_A": 3.99, "Voronoi_volume_A3": 15.9}, "nearest_atom_to_that_site_now_A": 2.77, "Ti_to_that_A": 3.96, "over_the_lowest_form_eV": {"r²SCAN": 0.0}}, {"form": "B", "Ti": {"neighbours_A": {"Al": [2.79, 2.79, 2.79, 2.79, 2.79, 2.8, 2.8, 2.8, 2.8, 2.8, 2.8]}, "next_atom_beyond_those_A": 3.94, "Voronoi_volume_A3": 16.6, "from_the_nearest_Al_site_A": 0.0}, "emptiest_Al_site_before_it_was_emptied": {"neighbours_A": {"Al": [2.82, 2.82, 2.82, 2.82, 2.82, 2.82, 2.82, 2.82, 2.82, 2.82, 2.82, 2.82]}, "next_atom_beyond_those_A": 3.99, "Voronoi_volume_A3": 15.9}, "nearest_atom_to_that_site_now_A": 2.75, "Ti_to_that_A": 2.83, "over_the_lowest_form_eV": {"r²SCAN": 0.34}}], "lowest_form_over_the_lowest_state_of_Ti_here_eV": {"r²SCAN": 0.64, "PBEsol": 0.69, "RPBE": 0.57}, "main_hops": [{"hop": 1, "between_forms": ["B", "B"], "atoms_that_move_A": [["Ti", 2.83]], "Ti_at_the_top": {"neighbours_A": {"Al": [2.62, 2.62, 2.62, 2.62, 3.01, 3.01, 3.01, 3.02]}, "next_atom_beyond_those_A": 3.66, "Voronoi_volume_A3": 19.8}, "top_over_its_two_ends_eV": {"r²SCAN": [1.34, 1.34]}, "top_over_the_lowest_form_eV": {"r²SCAN": 1.68}}], "lowest_route_in_any_direction": {"hops_in_a_repeat": 4, "repeat_A": 2.83, "highest_hop": 1, "migration_barrier_eV": {"r²SCAN": 1.68, "PBEsol": 1.58, "RPBE": 1.48}}}, {"defect": "Ti as an interstitial, or on a site beside an interstitial Al atom", "not_calculated": "The learned potential put this defect's forms, and any routes that it found, over 1 eV above another's."}], "at_the_boundary": [{"defect": "Ti on a site", "searched": {"PET-MAD": {"starts": 10, "forms": 2}, "r²SCAN": {"forms": 2}}, "forms": [{"form": "A", "Ti": {"height_A": 0.0, "neighbours_A": {"Al": [2.8, 2.81, 2.81, 2.81, 2.81, 2.81, 2.81, 2.81, 2.81, 2.81, 2.82, 2.82]}, "next_atom_beyond_those_A": 4.03, "Voronoi_volume_A3": 15.7, "from_the_nearest_Al_site_A": 0.01}, "over_the_lowest_form_eV": {"r²SCAN": 0.0}}, {"form": "B", "Ti": {"height_A": 2.24, "neighbours_A": {"Al": [2.79, 2.79, 2.79, 2.81, 2.81, 2.81, 2.81, 2.82, 2.82, 2.84, 2.84, 2.85]}, "next_atom_beyond_those_A": 3.99, "Voronoi_volume_A3": 15.8, "from_the_nearest_Al_site_A": 0.08}, "over_the_lowest_form_eV": {"r²SCAN": 0.03}}], "lowest_form_over_the_lowest_state_of_Ti_here_eV": {"r²SCAN": 0.0, "PBEsol": 0.0, "RPBE": 0.0}}, {"defect": "Ti in place of Al, with one Al vacancy", "searched": {"PET-MAD": {"starts": 46, "forms": 14, "paths": 26}, "r²SCAN": {"forms": 5, "paths": 1}}, "forms": [{"form": "A", "Ti": {"height_A": 2.25, "neighbours_A": {"Al": [2.78, 2.78, 2.78, 2.81, 2.81, 2.81, 2.84, 2.84, 2.84, 2.84, 2.85, 2.85]}, "next_atom_beyond_those_A": 3.99, "Voronoi_volume_A3": 15.9, "from_the_nearest_Al_site_A": 0.08}, "emptiest_Al_site_before_it_was_emptied": {"height_A": 2.33, "neighbours_A": {"Al": [2.82, 2.82, 2.82, 2.82, 2.82, 2.82, 2.82, 2.82, 2.82, 2.84, 2.84, 2.84]}, "next_atom_beyond_those_A": 3.99, "Voronoi_volume_A3": 16.0}, "nearest_atom_to_that_site_now_A": 2.78, "Ti_to_that_A": 5.64, "over_the_lowest_form_eV": {"r²SCAN": 0.0}}, {"form": "B", "Ti": {"height_A": 0.0, "neighbours_A": {"Al": [2.8, 2.8, 2.8, 2.8, 2.81, 2.81, 2.81, 2.81, 2.81, 2.83, 2.83, 2.83]}, "next_atom_beyond_those_A": 4.03, "Voronoi_volume_A3": 15.7, "from_the_nearest_Al_site_A": 0.01}, "emptiest_Al_site_before_it_was_emptied": {"height_A": 0.0, "neighbours_A": {"Al": [2.82, 2.82, 2.82, 2.82, 2.82, 2.82, 2.84, 2.84, 2.84, 2.84, 2.84, 2.84]}, "next_atom_beyond_those_A": 4.01, "Voronoi_volume_A3": 16.1}, "nearest_atom_to_that_site_now_A": 2.8, "Ti_to_that_A": 5.64, "over_the_lowest_form_eV": {"r²SCAN": 0.0}}, {"form": "C", "Ti": {"height_A": 0.03, "neighbours_A": {"Al": [2.79, 2.79, 2.79, 2.79, 2.81, 2.81, 2.81, 2.82, 2.82, 2.83, 2.83, 2.83]}, "next_atom_beyond_those_A": 4.03, "Voronoi_volume_A3": 15.7, "from_the_nearest_Al_site_A": 0.05}, "emptiest_Al_site_before_it_was_emptied": {"height_A": 2.33, "neighbours_A": {"Al": [2.82, 2.82, 2.82, 2.82, 2.82, 2.82, 2.82, 2.82, 2.82, 2.84, 2.84, 2.84]}, "next_atom_beyond_those_A": 3.99, "Voronoi_volume_A3": 16.0}, "nearest_atom_to_that_site_now_A": 2.76, "Ti_to_that_A": 3.96, "over_the_lowest_form_eV": {"r²SCAN": 0.09}}, {"form": "D", "Ti": {"height_A": 0.0, "neighbours_A": {"Al": [2.78, 2.79, 2.79, 2.79, 2.79, 2.79, 2.8, 2.8, 2.8, 2.81, 2.82]}, "next_atom_beyond_those_A": 3.99, "Voronoi_volume_A3": 16.7, "from_the_nearest_Al_site_A": 0.03}, "emptiest_Al_site_before_it_was_emptied": {"height_A": 0.0, "neighbours_A": {"Al": [2.82, 2.82, 2.82, 2.82, 2.82, 2.82, 2.84, 2.84, 2.84, 2.84, 2.84, 2.84]}, "next_atom_beyond_those_A": 4.01, "Voronoi_volume_A3": 16.1}, "nearest_atom_to_that_site_now_A": 2.76, "Ti_to_that_A": 2.85, "over_the_lowest_form_eV": {"r²SCAN": 0.46}}], "lowest_form_over_the_lowest_state_of_Ti_here_eV": {"r²SCAN": 0.55, "PBEsol": 0.62, "RPBE": 0.51}, "main_hops": [{"hop": 1, "between_forms": ["D", "D"], "atoms_that_move_A": [["Ti", 2.88]], "Ti_at_the_top": {"height_A": 0.01, "neighbours_A": {"Al": [2.51, 2.68, 2.68, 2.73, 2.91, 2.91, 2.91, 2.91]}, "next_atom_beyond_those_A": 3.39, "Voronoi_volume_A3": 19.5}, "top_over_its_two_ends_eV": {"r²SCAN": [1.27, 1.27]}, "top_over_the_lowest_form_eV": {"r²SCAN": 1.72}}], "lowest_route_along_[1-10]": {"hops_in_a_repeat": 4, "repeat_A": {"[1-10]": 1.41, "[11-2]": 2.45}, "highest_hop": 1, "migration_barrier_eV": {"r²SCAN": 1.72, "PBEsol": 1.58, "RPBE": 1.5}}, "lowest_route_along_[11-2]": {"hops_in_a_repeat": 4, "repeat_A": {"[1-10]": 1.41, "[11-2]": 2.45}, "highest_hop": 1, "migration_barrier_eV": {"r²SCAN": 1.72, "PBEsol": 1.58, "RPBE": 1.5}}}, {"defect": "Ti as an interstitial, or on a site beside an interstitial Al atom", "not_calculated": "The learned potential put this defect's forms, and any routes that it found, over 1 eV above another's."}], "result": {"in the perfect crystal": {"carried_in_r²SCAN_by": "Ti in place of Al, with one Al vacancy", "activation_energy_eV": {"r²SCAN": 2.32, "PBEsol": 2.26, "RPBE": 2.06}}, "along [1-10]": {"carried_in_r²SCAN_by": "Ti in place of Al, with one Al vacancy", "activation_energy_eV": {"r²SCAN": 2.27, "PBEsol": 2.2, "RPBE": 2.01}}, "along [11-2]": {"carried_in_r²SCAN_by": "Ti in place of Al, with one Al vacancy", "activation_energy_eV": {"r²SCAN": 2.27, "PBEsol": 2.2, "RPBE": 2.01}}, "segregation_energy_eV_negative_if_bound": {"r²SCAN": -0.01, "PBEsol": -0.02, "RPBE": -0.02}, "easiest_top_over_the_lowest_state_in_the_perfect_crystal_eV": {"r²SCAN": 2.26, "PBEsol": 2.18, "RPBE": 1.99}, "easiest_direction_less_the_perfect_crystal_eV": {"r²SCAN": -0.05, "PBEsol": -0.06, "RPBE": -0.05}, "agreement": "In PBEsol the activation energy is lower along the boundary. In r²SCAN and RPBE the difference is within 0.05 eV of zero. They span 0.01 eV, or 17% of the largest.", "with_the_segregation_energy_counted": {"about": "That difference plus the segregation energy is the change in the activation energy of the flux of Ti, while it's dilute and in equilibrium with the perfect crystal. A strongly bound one soon fills its sites, and then gains less.", "easiest_direction_less_the_perfect_crystal_eV": {"r²SCAN": -0.06, "PBEsol": -0.08, "RPBE": -0.07}, "agreement": "The methods agree on the sign. In r²SCAN, PBEsol and RPBE that flux has a lower activation energy along the boundary. They span 0.02 eV, or 25% of the largest."}, "log10_rates": {"about": "The common logarithm of (kT/h) exp(−E/kT), per second, with that activation energy as E. The prefactor is assumed, and entropies and correlation are left out, so it may be off by a few powers of ten.", "at_100_C": {"easiest direction": {"r²SCAN": -17.8, "PBEsol": -16.8, "RPBE": -14.3, "spread": 3.5}, "perfect crystal": {"r²SCAN": -18.4, "PBEsol": -17.6, "RPBE": -14.9, "spread": 3.5}}, "at_400_C": {"easiest direction": {"r²SCAN": -3.8, "PBEsol": -3.3, "RPBE": -1.9, "spread": 1.9}, "perfect crystal": {"r²SCAN": -4.2, "PBEsol": -3.8, "RPBE": -2.3, "spread": 1.9}}}}, "structures": {"of": "Ti in place of Al, with one Al vacancy, at the boundary, relaxed in r²SCAN", "cell_A": [[8.4739, 4.8924, 0.0], [-8.4739, 4.8924, 0.0], [0.0, 0.0, 27.7267]], "boundary_at_z_A": 13.86, "symbols": "Al Al Al Al Al Al Al Al Al Al Al Al Al Al Al Al Al Al Al Al Al Al Al Al Al Al Al Al Al Al Al Al Al Al Al Al Al Al Al Al Al Al Al Al Al Al Al Al Al Al Al Al Al Al Al Al Al Al Al Al Al Al Al Al Al Al Al Al Al Al Al Al Al Al Al Al Al Al Al Al Al Al Al Al Al Al Al Al Al Al Al Al Al Al Al Al Al Al Al Al Al Al Al Al Al Al Al Al Al Al Al Al Al Al Al Al Al Al Al Al Al Al Al Al Al Al Al Al Al Al Al Al Al Al Al Al Al Al Al Al Al Al Ti", "lowest_form_A": [[-4.94, 6.12, 0.0], [-3.53, 3.67, 0.0], [-2.12, 6.12, 0.0], [-0.71, 8.56, 0.0], [-0.71, 3.67, 0.0], [0.71, 6.12, 0.0], [2.12, 8.56, 0.0], [0.71, 1.22, 0.0], [2.12, 3.67, 0.0], [3.53, 6.12, 0.0], [4.94, 3.67, 0.0], [6.36, 6.12, 0.0], [-3.53, 5.3, 2.33], [-3.53, 6.93, 4.65], [-4.95, 6.12, 6.96], [-3.54, 5.32, 9.28], [-4.94, 6.12, 13.87], [-3.52, 6.94, 16.2], [-3.52, 5.3, 18.48], [-4.94, 6.12, 20.79], [-3.53, 6.93, 23.11], [-3.53, 5.3, 25.41], [-2.12, 2.86, 2.32], [-2.12, 4.49, 4.63], [-3.54, 3.68, 6.95], [-2.11, 2.88, 9.24], [-2.12, 4.5, 11.54], [-3.53, 3.63, 13.87], [-2.12, 4.48, 16.17], [-2.11, 2.85, 18.48], [-3.52, 3.67, 20.79], [-2.12, 4.49, 23.1], [-2.12, 2.85, 25.4], [-0.7, 5.3, 2.33], [-0.7, 6.94, 4.63], [-2.12, 6.11, 6.96], [-0.67, 5.29, 9.24], [-0.68, 6.93, 11.54], [-2.11, 6.12, 13.87], [-0.69, 6.94, 16.16], [-0.7, 5.31, 18.48], [-2.12, 6.12, 20.79], [-0.7, 6.93, 23.1], [-0.7, 5.3, 25.4], [0.71, 7.75, 2.33], [0.71, 9.38, 4.63], [-0.7, 8.55, 6.95], [0.71, 7.72, 9.27], [0.73, 9.35, 11.54], [-0.66, 8.58, 13.86], [0.72, 9.38, 16.17], [0.72, 7.75, 18.48], [-0.7, 8.56, 20.8], [0.71, 9.38, 23.1], [0.71, 7.74, 25.4], [0.71, 2.85, 2.32], [0.72, 4.48, 4.63], [-0.69, 3.67, 6.93], [0.72, 2.84, 9.24], [0.73, 4.52, 11.54], [-0.71, 3.67, 13.86], [0.71, 4.5, 16.17], [0.71, 2.86, 18.48], [-0.7, 3.68, 20.79], [0.71, 4.49, 23.1], [0.71, 2.85, 25.4], [2.12, 5.3, 2.32], [2.12, 6.93, 4.62], [0.72, 6.11, 6.93], [2.14, 5.32, 9.27], [0.72, 6.14, 13.83], [2.13, 6.94, 16.18], [2.12, 5.3, 18.48], [0.71, 6.12, 20.79], [2.12, 6.93, 23.1], [2.12, 5.3, 25.4], [3.53, 7.75, 2.32], [3.54, 9.38, 4.63], [2.11, 8.56, 6.93], [3.51, 7.76, 9.27], [3.52, 9.37, 11.54], [2.14, 8.56, 13.83], [3.54, 9.38, 16.16], [3.54, 7.74, 18.48], [2.12, 8.57, 20.79], [3.53, 9.38, 23.1], [3.53, 7.75, 25.4], [2.12, 0.41, 2.33], [2.12, 2.04, 4.63], [0.7, 1.22, 6.93], [2.09, 0.39, 9.24], [2.14, 2.04, 11.55], [0.72, 1.24, 13.86], [2.13, 2.05, 16.17], [2.13, 0.41, 18.48], [0.71, 1.22, 20.79], [2.12, 2.04, 23.1], [2.12, 0.41, 25.41], [3.53, 2.86, 2.33], [3.54, 4.49, 4.63], [2.13, 3.67, 6.95], [3.55, 2.85, 9.28], [3.53, 4.51, 11.54], [2.09, 3.7, 13.86], [3.54, 4.49, 16.16], [3.53, 2.86, 18.48], [2.12, 3.67, 20.79], [3.53, 4.49, 23.1], [3.53, 2.85, 25.41], [4.94, 5.3, 2.33], [4.95, 6.94, 4.63], [3.54, 6.13, 6.93], [4.94, 5.34, 9.24], [4.92, 6.94, 11.54], [3.52, 6.11, 13.84], [4.95, 6.93, 16.17], [4.95, 5.3, 18.48], [3.54, 6.12, 20.79], [4.94, 6.93, 23.1], [4.94, 5.3, 25.41], [6.36, 2.85, 2.33], [6.36, 4.48, 4.63], [4.95, 3.67, 6.96], [6.34, 2.84, 9.28], [6.35, 4.48, 11.54], [4.96, 3.68, 13.87], [6.37, 4.49, 16.17], [6.37, 2.86, 18.47], [4.95, 3.67, 20.79], [6.36, 4.49, 23.1], [6.35, 2.85, 25.4], [7.77, 5.3, 2.33], [7.77, 6.93, 4.63], [6.36, 6.12, 6.93], [7.75, 5.3, 9.24], [7.78, 6.93, 11.54], [6.38, 6.11, 13.86], [7.77, 6.94, 16.18], [7.78, 5.3, 18.49], [6.36, 6.12, 20.79], [7.77, 6.93, 23.1], [7.77, 5.3, 25.4], [-3.52, 6.93, 11.62]], "top_of_the_easiest_route_A": [[-4.94, 6.12, 0.0], [-3.53, 3.67, 0.0], [-2.12, 6.12, 0.0], [-0.71, 8.56, 0.0], [-0.71, 3.67, 0.0], [0.71, 6.12, 0.0], [2.12, 8.56, 0.0], [0.71, 1.22, 0.0], [2.12, 3.67, 0.0], [3.53, 6.12, 0.0], [4.94, 3.67, 0.0], [6.36, 6.12, 0.0], [-3.53, 5.3, 2.33], [-3.52, 6.93, 4.63], [-4.94, 6.12, 6.95], [-3.52, 5.3, 9.24], [-3.52, 6.88, 11.62], [-3.52, 6.88, 16.12], [-3.51, 5.31, 18.49], [-4.94, 6.12, 20.79], [-3.53, 6.93, 23.1], [-3.53, 5.3, 25.4], [-2.12, 2.85, 2.32], [-2.11, 4.49, 4.63], [-3.52, 3.67, 6.95], [-2.12, 2.87, 9.28], [-2.16, 4.52, 11.62], [-2.16, 4.52, 16.11], [-2.11, 2.87, 18.45], [-3.52, 3.67, 20.79], [-2.12, 4.49, 23.1], [-2.12, 2.85, 25.4], [-0.71, 5.3, 2.33], [-0.7, 6.94, 4.63], [-2.11, 6.12, 6.94], [-0.7, 5.3, 9.26], [-0.63, 6.97, 11.49], [-1.74, 6.33, 13.86], [-0.64, 6.97, 16.24], [-0.7, 5.3, 18.48], [-2.11, 6.12, 20.79], [-0.7, 6.93, 23.1], [-0.71, 5.3, 25.4], [0.71, 7.75, 2.33], [0.72, 9.38, 4.62], [-0.7, 8.57, 6.94], [0.72, 7.76, 9.22], [0.71, 9.4, 11.53], [-0.61, 8.7, 13.87], [0.7, 9.4, 16.2], [0.72, 7.75, 18.51], [-0.71, 8.57, 20.79], [0.71, 9.38, 23.1], [0.71, 7.75, 25.4], [0.71, 2.86, 2.33], [0.71, 4.49, 4.63], [-0.7, 3.67, 6.95], [0.72, 2.86, 9.27], [0.7, 4.49, 11.57], [-0.81, 3.72, 13.87], [0.69, 4.49, 16.16], [0.72, 2.86, 18.46], [-0.7, 3.67, 20.78], [0.71, 4.48, 23.1], [0.7, 2.85, 25.4], [2.12, 5.3, 2.33], [2.13, 6.94, 4.62], [0.71, 6.11, 6.94], [2.13, 5.29, 9.25], [2.14, 6.92, 11.53], [0.87, 6.13, 13.87], [2.14, 6.92, 16.2], [2.13, 5.29, 18.48], [0.71, 6.11, 20.79], [2.12, 6.93, 23.1], [2.12, 5.3, 25.4], [3.54, 7.75, 2.33], [3.54, 9.38, 4.63], [2.13, 8.57, 6.94], [3.55, 7.74, 9.24], [3.48, 9.35, 11.49], [2.19, 8.6, 13.87], [3.48, 9.34, 16.24], [3.55, 7.73, 18.49], [2.13, 8.57, 20.8], [3.54, 9.38, 23.1], [3.53, 7.75, 25.4], [2.12, 0.41, 2.33], [2.13, 2.04, 4.62], [0.71, 1.23, 6.94], [2.12, 0.42, 9.24], [2.16, 2.03, 11.61], [0.76, 1.29, 13.87], [2.16, 2.03, 16.12], [2.12, 0.43, 18.49], [0.7, 1.23, 20.79], [2.12, 2.04, 23.1], [2.12, 0.4, 25.4], [3.53, 2.86, 2.32], [3.54, 4.49, 4.63], [2.12, 3.67, 6.94], [3.54, 2.85, 9.28], [3.55, 4.47, 11.57], [2.13, 3.67, 13.87], [3.55, 4.47, 16.17], [3.55, 2.85, 18.45], [2.12, 3.67, 20.79], [3.53, 4.48, 23.1], [3.53, 2.85, 25.4], [4.94, 5.3, 2.33], [4.95, 6.94, 4.62], [3.54, 6.11, 6.94], [4.95, 5.3, 9.27], [4.96, 6.97, 11.61], [3.62, 6.13, 13.87], [4.96, 6.97, 16.12], [4.95, 5.3, 18.46], [3.54, 6.11, 20.79], [4.95, 6.93, 23.1], [4.94, 5.3, 25.4], [6.35, 2.85, 2.33], [6.36, 4.49, 4.63], [4.95, 3.67, 6.95], [6.36, 2.86, 9.26], [6.36, 4.47, 11.57], [4.93, 3.55, 13.87], [6.36, 4.47, 16.16], [6.36, 2.85, 18.48], [4.95, 3.67, 20.78], [6.36, 4.49, 23.1], [6.35, 2.85, 25.4], [7.77, 5.3, 2.33], [7.77, 6.94, 4.63], [6.36, 6.12, 6.94], [7.77, 5.31, 9.25], [7.76, 6.96, 11.57], [6.37, 6.13, 13.87], [7.76, 6.95, 16.17], [7.76, 5.31, 18.48], [6.36, 6.12, 20.79], [7.77, 6.93, 23.1], [7.77, 5.3, 25.4], [-3.92, 5.08, 13.87]]}, "run_times": ["search for forms and paths on the learned potential PET-MAD, 12 runs (107 to 144 atoms): 3 to 4,592 s each on 8 vCPUs (AMD EPYC, Intel Xeon).", "search for forms and paths on the learned potential PET-MAD, 2 runs (143 to 145 atoms): 513 to 6,154 s each on 16 vCPUs (Intel Xeon).", "r²SCAN relaxations of forms, paths and saddles in the DFT code, 11 runs (107 to 144 atoms): 82 to 358 s each on 8 vCPUs (AMD EPYC, Intel Xeon).", "r²SCAN single point, with a search for lower electronic states, in the DFT code, 2 runs (144 atoms): 277 to 297 s each on 16 vCPUs (Intel Xeon).", "PBEsol stresses of the perfect crystal, for its lattice, in the DFT code (1 atoms): 4 s on 16 vCPUs (AMD EPYC).", "PBEsol single point, with a search for lower electronic states, in the DFT code, 9 runs (107 to 144 atoms): 10 to 21 s each on one H100.", "RPBE stresses of the perfect crystal, for its lattice, in the DFT code (1 atoms): 4 s on 16 vCPUs (AMD EPYC).", "RPBE single point, with a search for lower electronic states, in the DFT code, 9 runs (107 to 144 atoms): 11 to 34 s each on one H100.", "r²SCAN single point, with a search for lower electronic states, in the DFT code, 13 runs (107 to 256 atoms): 18 to 30 s each on one H100.", "PBEsol single point, with a search for lower electronic states, in the DFT code (108 atoms): 85 s on 16 vCPUs (Intel Xeon).", "RPBE single point, with a search for lower electronic states, in the DFT code (108 atoms): 46 s on 16 vCPUs (AMD EPYC).", "r²SCAN single point, with a search for lower electronic states, in the DFT code (108 atoms): 119 s on 8 vCPUs (AMD EPYC).", "r²SCAN relaxation, 2 runs (108 to 256 atoms): 21 to 147 s each on 8 vCPUs (AMD EPYC, Intel Xeon)."]}